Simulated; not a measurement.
{"film": "amorphous Ga₂O₃", "defect": "an oxygen vacancy", "series": "Oxygen vacancies in amorphous Ga₂O₃, from site to site", "method": "Plane-wave PAW DFT in our DFT code, at the one k-point (¼, ¼, ¼) and at the film's own fixed lattice. r²SCAN found the structures, with the middle of a smooth cutoff at 330 eV in the searches and then at 540 eV. HSE06, DD-PBE0 and HISS are single points at those structures, at 510 eV. DD-PBE0 has 1/ε∞ = 0.307 of exact exchange, by the film's calculated ε∞, and HISS is a double range-separated hybrid. An even number of electrons was relaxed without spin, and then tested for a lower magnetic state in r²SCAN, but in the hybrids only at saddles with a narrow gap. \"HSE06, relaxed\" is no single point, but has each structure converged again in HSE06. At each charge DFT relaxed starting structures about the site, and for a full shell that stayed there a learned potential proposed more. The lowest form at the site was taken, which needn't be the lowest in the cell. Where hops were searched, it then settled, step by step, into any lower minimum that it reaches with its electrons kept, either over less than 0.2 eV or, if that minimum is no hop away, by a way no higher than its lowest hop. Values are for the settled form unless they say otherwise. A vacancy lies at that O site of the perfect film which is left over when all O are matched to those by the least movement, so it can move while trapped electrons stay on some of the same metals. An ionised one often settles at another site, and its main level then includes that move. Annealing, which wasn't done, would let an ionised one find lower sites and the glass close up further about it, and so raise its levels. A hop moves an O or H by over 1.5 Å to another site, or changes what an H is bonded to. It keeps any trapped electrons at every minimum and saddle on its way, and in r²SCAN has a barrier back of at least 0.15 eV. Its barrier is r²SCAN's highest saddle over the start, with no zero-point energy or correction for images. Where it has several, those within 0.1 eV of that one were tested too, and some lower ones, as where its prefactor is large. Its rate adds the waiting time over any of them that lengthens the wait by a quarter or more in some method. An untested one may still be the slowest. A rate is along that one way, and counts no time in any minimum but the start. A hop's end may fall further. A single hop may be undone, so these aren't the activation energies of diffusion. Climbing-image nudged elastic bands (NEBs) ran towards the likeliest neighbouring minima. A saddle was sought at each hump, and any that converged was relaxed down both sides, until saddles, or NEBs with no hump, joined the two ends, or a few rounds had run. The lowest hops found are given, with each sort of end in turn. Rates are from harmonic transition-state theory with quantum modes and no thermal expansion, times Skodje and Truhlar's tunnelling factor for a parabolic barrier. A prefactor is one saddle's rate divided by exp(−barrier/kT), so it includes the zero-point energy, which the barrier leaves out. Every method's rate has r²SCAN's prefactor, in which any other mode within 15 cm⁻¹ of zero counts as 15. The modes are the whole cell's, at the lower cutoff. Structures and charges are r²SCAN's. In, Ga and Zn count as bonded to O within 2.65, 2.35 and 2.5 Å, and to H within 2.45, 2.2 and 2.25. A bond to O is broken or made if it passes that by 0.15 Å on both sides. Coordinates are in Å from the O, the vacant site, the H or the middle of two H.", "film's_making": "The film is modelled by 8 cubic, periodic and stoichiometric cells of 180 atoms, with no surface and no hydrogen of their own. A learned potential cooled each from a melt, at 10 K/ps from 1,900 to 700 K, at no pressure. r²SCAN relaxed the cells to zero pressure, though a cube keeps a shear stress of about 1 GPa, and aged them: it put a vacancy (neutral, and +2) or a proton at each O, or a hydride beside each metal atom, relaxed, undid that and relaxed again, and kept any form that was over 0.04 eV lower with no O–O or metal–metal bond. A wider search can still find lower ones. A sputtered or ALD film isn't made so, and its structure may differ.", "known_errors": "At 34 sites r²SCAN's search was repeated with twice the effort and another seed. Of their 50 lowest barriers, 37 stayed within 0.05 eV. The rest moved by a median of 24%, and three several-fold, mostly as the defect began in another form. At the full cutoff and with opposite finite differences, 12 hops' r²SCAN prefactors moved by 0.08 of a decade (root mean square; 20%), but the harmonic approximation itself wasn't tested. Converged again in cells eight times as large, in r²SCAN at the lower cutoff, 61 barriers moved by 0.10 eV (root mean square; 12% of their mean), and most where the defect rearranges the film widely. Nine more had saddles whose filled level lay over r²SCAN's conduction edge or within 0.3 eV of it, and at least four of those ionised. Even with their electrons kept at the defect, the nine fell by 25% on average (17% in HSE06 at those structures), and two by over 75%. At the same structures, 31 r²SCAN barriers differed in VASP by 0.05 eV (root mean square; 6%). Against the RPA at the same structures, 36 barriers of defects with H were on average 12% lower in r²SCAN, and 7 to 8% in HSE06 and DD-PBE0, while HISS's scattered by 12%. For 24 of bare vacancies, the root mean square difference was 5% in HSE06 and DD-PBE0, 10% in r²SCAN and 14% in HISS. ", "lab_check": "We found no measured barrier or rate that is known to be this defect's, so these values are unchecked. Models of films' anneals and transistors' drift that were built on like calculations have missed their tests against measurements.", "cell": {"atoms": "Ga72 O108", "side_Å": 12.88, "film's_density_g/cm³": 5.26}, "site": "cell 2, site 154 (Ga3), an O that was chosen at random, apart from its cell's others", "charges": [{"charge": "+2", "start": {"vacant_O_site_in_the_perfect_film": {"its_metals_(and_how_many_O_each_has)": "Ga at 1.85 Å (5 O), Ga at 1.85 Å (5 O), Ga at 1.96 Å (5 O)", "Bader_charge_e": -1.33, "electron's_potential_energy_over_the_mean_at_O_eV": 0.39}}, "search": "13 relaxations at neighbouring places, 21 NEBs and 26 saddles", "hops": [{"hop": "the vacancy moves", "saddles_on_the_way": 2, "film's_change": {"furthest_move": "O by 1.65 Å", "move_over_0.5_Å": "6 O and 1 Ga", "bonds_broken": "4 Ga–O", "bonds_made": "2 Ga–O"}, "saddle": {"its_unstable_mode_moves_most": "O", "moving_O's_metals": "Ga at 1.80 Å (4 O), Ga at 1.81 Å (5 O)", "atoms_within_3.5_Å_of_the_moving_O_xyz": "O 0.00 0.00 0.00; Ga 0.49 1.61 -0.63; Ga -1.16 -0.93 1.04; O -0.74 -2.54 -0.01; O -1.27 2.33 -0.68; O -0.05 -1.37 2.49; O 1.55 1.17 -2.13; Ga -1.30 -2.03 -1.66; Ga -2.37 1.05 -1.47; O -2.46 0.63 1.57; Ga 1.11 0.02 2.87; O 1.48 2.90 0.28; O -0.08 -1.50 -2.94; Ga 1.41 -0.43 -3.00; O -2.78 -0.79 -1.75", "imaginary_wavenumber_cm⁻¹": 132}, "end": {"metals_about_the_emptied_site": "Ga4"}, "end_over_the_start_eV": {"r²SCAN": -0.13, "HSE06": -0.18, "DD-PBE0": -0.16, "HISS": -0.25, "HSE06, relaxed": -0.18}, "barrier_eV": {"r²SCAN": 0.58, "HSE06": 0.56, "DD-PBE0": 0.56, "HISS": 0.48, "HSE06, relaxed": 0.55}, "barrier's_range_across_methods": {"eV": 0.1, "percent_of_their_mean": 18}, "zero-point_change_eV": 0.0, "rates": {"100 °C": {"prefactor_THz": 46.0, "log10_of_the_rate_per_second": {"r²SCAN": 5.8, "HSE06": 6.1, "DD-PBE0": 6.0, "HISS": 7.2, "HSE06, relaxed": 6.2}, "range_in_decades": 1.4}, "250 °C": {"prefactor_THz": 55.0, "log10_of_the_rate_per_second": {"r²SCAN": 8.1, "HSE06": 8.4, "DD-PBE0": 8.3, "HISS": 9.1, "HSE06, relaxed": 8.4}, "range_in_decades": 1.0}, "400 °C": {"prefactor_THz": 59.0, "log10_of_the_rate_per_second": {"r²SCAN": 9.4, "HSE06": 9.6, "DD-PBE0": 9.5, "HISS": 10.2, "HSE06, relaxed": 9.6}, "range_in_decades": 0.8}}}, {"hop": "the vacancy moves", "saddles_on_the_way": 3, "at_the_highest": "a rearrangement on the way", "film's_change": {"furthest_move": "O by 3.49 Å", "move_over_0.5_Å": "3 O and 2 Ga", "bonds_broken": "4 Ga–O", "bonds_made": "4 Ga–O"}, "saddle": {"its_unstable_mode_moves_most": "O", "moving_O's_metals": "Ga at 1.88 Å (4 O), Ga at 1.96 Å (4 O), Ga at 2.14 Å (6 O)", "atoms_within_3.5_Å_of_the_moving_O_xyz": "O 0.00 0.00 0.00; Ga 1.28 -0.98 0.96; Ga -1.57 0.96 0.67; Ga -1.07 -1.72 -0.68; Ga 0.42 0.64 -2.30; O 0.04 -2.35 0.79; O -2.59 -0.16 -0.33; O -0.70 -0.94 -2.40; O 2.66 0.25 0.84; O 1.58 1.90 -1.52; O 1.19 2.45 1.17; O -1.44 2.69 0.31; O -1.21 1.58 -2.37; Ga 2.66 1.84 -0.05; O -2.08 0.79 2.52", "imaginary_wavenumber_cm⁻¹": 85}, "end": {"metals_about_the_emptied_site": "Ga3"}, "end_over_the_start_eV": {"r²SCAN": -0.04, "HSE06": -0.06, "DD-PBE0": 0.0, "HISS": 0.02, "HSE06, relaxed": -0.06}, "barrier_eV": {"r²SCAN": 0.97, "HSE06": 1.05, "DD-PBE0": 1.13, "HISS": 1.23, "HSE06, relaxed": 1.05}, "barrier's_range_across_methods": {"eV": 0.26, "percent_of_their_mean": 24}, "zero-point_change_eV": -0.08, "rates": {"100 °C": {"prefactor_THz": 1500.0, "log10_of_the_rate_per_second": {"r²SCAN": 2.1, "HSE06": 1.0, "DD-PBE0": -0.1, "HISS": -1.4, "HSE06, relaxed": 1.0}, "range_in_decades": 3.5}, "250 °C": {"prefactor_THz": 1200.0, "log10_of_the_rate_per_second": {"r²SCAN": 5.8, "HSE06": 5.0, "DD-PBE0": 4.2, "HISS": 3.3, "HSE06, relaxed": 5.0}, "range_in_decades": 2.5}, "400 °C": {"prefactor_THz": 1100.0, "log10_of_the_rate_per_second": {"r²SCAN": 7.8, "HSE06": 7.2, "DD-PBE0": 6.6, "HISS": 5.9, "HSE06, relaxed": 7.2}, "range_in_decades": 1.9}}, "notes": ["Its prefactor is unusually large, as the modes are much softer at the saddle. The harmonic rate may be too high, or another of its saddles may limit it."]}, {"hop": "the vacancy moves", "saddles_on_the_way": 4, "at_the_highest": "a rearrangement on the way", "film's_change": {"furthest_move": "O by 3.00 Å", "move_over_0.5_Å": "6 O and 3 Ga", "bonds_broken": "6 Ga–O", "bonds_made": "6 Ga–O"}, "saddle": {"its_unstable_mode_moves_most": "O", "moving_O's_metals": "Ga at 1.76 Å (4 O), Ga at 1.80 Å (4 O)", "atoms_within_3.5_Å_of_the_moving_O_xyz": "O 0.00 0.00 0.00; Ga 1.33 -1.10 -0.36; Ga -1.21 1.33 -0.11; O -2.61 0.07 -0.42; O -0.13 -0.51 -2.67; Ga -1.82 -0.76 -1.93; O 0.88 -2.55 0.65; O -0.88 2.22 -1.72; O 3.01 -0.44 -0.29; Ga 0.45 1.38 -2.72; O 1.35 2.49 1.24; O -1.49 2.37 1.33; Ga 1.27 1.21 2.61; O 0.86 -0.48 3.05; Ga 0.63 -2.13 2.46; Ga -3.06 -0.91 1.13; O 2.05 1.77 -2.10; O -2.29 -0.09 2.57", "imaginary_wavenumber_cm⁻¹": 96}, "end": {"metals_about_the_emptied_site": "Ga3"}, "end_over_the_start_eV": {"r²SCAN": 0.53, "HSE06": 0.45, "DD-PBE0": 0.39, "HISS": 0.27, "HSE06, relaxed": 0.44}, "barrier_eV": {"r²SCAN": 1.16, "HSE06": 1.22, "DD-PBE0": 1.25, "HISS": 1.24, "HSE06, relaxed": 1.2}, "barrier's_range_across_methods": {"eV": 0.08, "percent_of_their_mean": 7}, "zero-point_change_eV": -0.04, "rates": {"100 °C": {"prefactor_THz": 1400.0, "log10_of_the_rate_per_second": {"r²SCAN": -0.6, "HSE06": -1.3, "DD-PBE0": -1.7, "HISS": -1.6, "HSE06, relaxed": -1.1}, "range_in_decades": 1.1}, "250 °C": {"prefactor_THz": 1500.0, "log10_of_the_rate_per_second": {"r²SCAN": 4.0, "HSE06": 3.4, "DD-PBE0": 3.2, "HISS": 3.3, "HSE06, relaxed": 3.6}, "range_in_decades": 0.8}, "400 °C": {"prefactor_THz": 1500.0, "log10_of_the_rate_per_second": {"r²SCAN": 6.5, "HSE06": 6.1, "DD-PBE0": 5.9, "HISS": 5.9, "HSE06, relaxed": 6.2}, "range_in_decades": 0.6}}, "notes": ["Its prefactor is unusually large, as the modes are much softer at the saddle. The harmonic rate may be too high, or another of its saddles may limit it."]}]}, {"charge": "0", "start": {"vacant_O_site_in_the_perfect_film": {"its_metals_(and_how_many_O_each_has)": "Ga at 1.85 Å (5 O), Ga at 1.85 Å (5 O), Ga at 1.96 Å (5 O)", "Bader_charge_e": -1.33, "electron's_potential_energy_over_the_mean_at_O_eV": 0.39}, "trapped_electrons": {"of_the_highest_filled_level": "Ga with 3 O has 25% (and gains 0.74 e), Ga with 4 O has 19% (and gains 0.52 e)", "closest_of_those_metals": "Ga–Ga at 2.52 Å, against 3.49 in the perfect film"}}, "search": "14 relaxations at neighbouring places, 12 NEBs and 16 saddles", "ionising": "It can give electrons to the conduction band. In r²SCAN the lowest such way found has its top 1.34 eV over the start. That is only an upper bound, and has no rate, since the band lies well over its true edge at this k-point. That way is lower than any hop that was found at this charge, so in r²SCAN it would probably ionise first.", "hops": [{"hop": "the vacancy moves", "saddles_on_the_way": 1, "film's_change": {"furthest_move": "O by 1.93 Å", "move_over_0.5_Å": "4 O and 1 Ga", "bonds_broken": "1 Ga–O", "bonds_made": "2 Ga–O"}, "saddle": {"its_unstable_mode_moves_most": "O", "moving_O's_metals": "Ga at 1.84 Å (5 O), Ga at 1.90 Å (5 O), Ga at 2.22 Å (4 O), Ga at 2.22 Å (4 O)", "atoms_within_3.5_Å_of_the_moving_O_xyz": "O 0.00 0.00 0.00; Ga -0.88 -0.84 -1.38; Ga 1.47 0.57 1.06; Ga 0.05 2.00 -0.95; Ga -0.37 -1.59 1.51; O 0.10 1.32 2.29; O 1.31 -0.97 2.14; O -0.57 1.15 -2.52; O -2.55 0.12 -1.29; O 2.93 -0.03 -0.18; O 0.32 -1.28 -2.75; O -1.40 2.78 -0.15; Ga -1.17 2.51 1.70; O -1.48 -0.82 2.79; O -2.72 1.34 1.43; O -2.10 -2.39 -1.33", "imaginary_wavenumber_cm⁻¹": 397}, "end": {"trapped_electrons": {"of_the_highest_filled_level": "Ga with 3 O has 26% (and gains 0.78 e), Ga with 5 O has 16% (and gains 0.43 e)", "closest_of_those_metals": "Ga–Ga at 2.48 Å, against 3.18 in the perfect film"}, "metals_about_the_emptied_site": "Ga3"}, "end_over_the_start_eV": {"r²SCAN": -0.29, "HSE06": -0.23, "DD-PBE0": -0.18, "HISS": -0.07, "HSE06, relaxed": -0.23}, "barrier_eV": {"r²SCAN": 1.97, "HSE06": 2.2, "DD-PBE0": 2.35, "HISS": 2.6, "HSE06, relaxed": 2.2}, "barrier's_range_across_methods": {"eV": 0.63, "percent_of_their_mean": 28}, "zero-point_change_eV": -0.07, "rates": {"100 °C": {"prefactor_THz": 160.0, "log10_of_the_rate_per_second": {"r²SCAN": -12.5, "HSE06": -15.4, "DD-PBE0": -17.5, "HISS": -20.9, "HSE06, relaxed": -15.5}, "range_in_decades": 8.5}, "250 °C": {"prefactor_THz": 120.0, "log10_of_the_rate_per_second": {"r²SCAN": -4.9, "HSE06": -7.1, "DD-PBE0": -8.6, "HISS": -11.0, "HSE06, relaxed": -7.1}, "range_in_decades": 6.0}, "400 °C": {"prefactor_THz": 100.0, "log10_of_the_rate_per_second": {"r²SCAN": -0.8, "HSE06": -2.4, "DD-PBE0": -3.6, "HISS": -5.5, "HSE06, relaxed": -2.4}, "range_in_decades": 4.7}}, "notes": ["At the saddle, in HSE06, DD-PBE0 and HISS, two electrons are unpaired, though the structure was found without spin."]}]}], "note_on_the_runs": "A run of rough relaxations has up to four, with the time of all and the steps of the longest.", "run_times": ["rough r²SCAN relaxations of a search, in our DFT code, 8 runs (179 atoms): 98 to 387 s each on 8 vCPUs (AMD EPYC).", "rough r²SCAN bands, with their saddles and descents, in our DFT code, 33 runs (179 atoms): 96 to 1,600 s each on 8 vCPUs (AMD EPYC, Intel Xeon).", "r²SCAN saddle search and single point, in our DFT code, 5 runs (179 atoms): 292 to 581 s each on 8 vCPUs (AMD EPYC, Intel Xeon).", "single points in HSE06, DD-PBE0, HISS, with the search for lower states, in our DFT code, 8 runs (179 atoms): 35 to 329 s each on one H200.", "HSE06 saddle search and single point, in our DFT code, 4 runs (179 atoms): 28 to 36 s each on one H200.", "r²SCAN relaxation and single point, in our DFT code, 4 runs (179 atoms): 229 to 253 s each on 8 vCPUs (AMD EPYC).", "HSE06 relaxation and single point, in our DFT code, 4 runs (179 atoms): 18 to 21 s each on one H200.", "the whole cell's rough r²SCAN force constants, by finite differences, in our DFT code, 5 runs (179 atoms): 160 to 190 s each on one H200.", "the whole cell's rough r²SCAN force constants, by finite differences, in our DFT code, 2 runs (179 atoms): 176 to 189 s each on one H100.", "single points in r²SCAN, HSE06, DD-PBE0, HISS, with the search for lower states, in our DFT code, 2 runs (179 atoms): 49 to 51 s each on one H100."]}